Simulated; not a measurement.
{"material": "P-62m SrAs(10-10) on Ia-3 Dy₂O₃(110)", "family": "junctions of semiconductors and insulators", "design": {"substrate": "Dy2O3", "film": "SrAs", "fit": 1}, "method": "One abrupt interface between two stoichiometric slabs in vacuum, at 0 K, with the film strained to the substrate. Indices are on the axes of each space group's standard setting. Each crystal was relaxed beforehand in r²SCAN+rVV10 in VASP. The learned potential PET-MAD ranked its faces and endings, and with D3 chose the arrangement, and but for magnetic metals and some other magnets set the film's thinning and inner displacements and each slab's far face, which DFT holds as they are. r²SCAN+rVV10 in our DFT code (PAW, 480 eV, dipole correction) relaxed up to 6 Å on each side of the interface, and the same atoms of each slab alone, for up to three pairs of endings. The values are those of the pair with the highest work of separation less the cost of its two cuts, which is the potential's less what the bare slabs gain in DFT. Band edges are those of the unstrained bulk crystals in HSE06, plus any spin–orbit shift from r²SCAN in VASP, lined up by the atoms' potentials in each slab's middle, and followed to the interface along any field there.", "check_against_measurements": {"summary": "The valence offsets were compared with published measurements on 103 pairs, whatever face was measured, and the conduction offsets on 40, many of them derived from measured gaps. They were 0.91 and 0.93 eV off (root mean square). Half of the valence offsets were within 0.38 eV, but 19 missed by over 1 eV, and the worst by 3.9 eV. Sorted afterwards, those with a face that is said to be made neutral by a partly filled plane, or with a warning of a field, did no better than predicting no change, and those with a gap of over 6 eV were about 1.2 eV off. The work and the dipole are unchecked. About a fifth of the library was added after this comparison: most of its magnets, ordered alloys and semimetals, every crystal of over 24 atoms, and those with Pr, Nd or a noble gas.", "properties": {"valence offset": {"bar": "missed, with a mean error in a change of 0.92 eV, against a bar of 0.35 and 1.76 for predicting no change", "least_change_taken_as_resolved": "0.95 eV"}, "conduction offset": {"bar": "missed, with a mean error in a change of 0.70 eV, against a bar of 0.35 and 1.42 for predicting no change", "least_change_taken_as_resolved": "0.95 eV"}}}, "known_limit": "Where our DFT code holds a lanthanide's 4f shell in the core, it uses pslibrary's PAW files with an added f projector. That projector was set by agreement with VASP, so a repeat in VASP isn't wholly independent.", "warnings": ["The 4f electrons of Dy are held in the core, as for a trivalent atom, by pslibrary's PAW files with an added f projector that was set by agreement with VASP.", "Only those faces of Dy₂O₃ that have small cells were tried, so it may have one of lower energy.", "Nothing tests how far the two crystals would react in time, or whether this interface could be grown. Other faces, endings or oxygen contents can give very different values."], "caution": "Some of these results are doubtful; see the notes after them.", "substrate": {"formula": "Dy2O3", "space_group": "Ia-3", "lattice_lengths_A": [10.57, 10.57, 10.57], "face": "(110)", "cells_in_the_ending": 1, "outer_planes_before_relaxing": "DyO₃, Dy₃O₂ at 0.4 Å, O at 0.6 Å, Dy₃O₃ at 2.1 Å", "on_the_relaxed_bare_face": "each element's outermost atom lies at a depth of 0.0 Å for O and 0.2 Å for Dy", "hse06_gap_eV": 5.49, "r2scan_rvv10_gap_without_spin_orbit_coupling_eV": 4.43, "spin_orbit_coupling_included": true, "bare_ionisation_energy_eV": 6.06, "bare_electron_affinity_eV": 0.57}, "film": {"formula": "SrAs", "space_group": "P-62m", "lattice_lengths_A": [8.263, 8.263, 6.242], "face": "(10-10)", "cells_in_the_ending": 1, "outer_planes_before_relaxing": "SrAs₂, Sr at 0.3 Å, Sr₂As₂ at 2.5 Å", "on_the_relaxed_bare_face": "each element's outermost atom lies at a depth of 0.0 Å for Sr and 0.0 Å for As", "note": "The lattice lengths are the unstrained crystal's, and the bare levels the strained film's.", "hse06_gap_eV": 0.57, "r2scan_rvv10_gap_without_spin_orbit_coupling_eV": 0.3, "spin_orbit_coupling_included": true, "bare_ionisation_energy_eV": 3.2, "bare_electron_affinity_eV": 2.63}, "fit": "3 cells of SrAs(10-10) on 2 of Dy₂O₃(110), with [1-213] along [001], in 158.0 Å² and 344 atoms; the film is strained by +4.5% and −2.2% in the plane and −0.9% along its normal", "values": {"valence_offset_eV": 3.4, "conduction_offset_eV": -1.52, "work_of_separation_J_per_m2": 1.28, "shortest_distance_across_A": 2.33, "interface_dipole_eV": 0.55, "alignment": "straddling (type I), with the lower conduction edge in SrAs and the higher valence edge in SrAs"}, "standard_errors": {}, "definitions": {"valence_offset_eV": "The film's valence edge less the substrate's.", "conduction_offset_eV": "The film's conduction edge less the substrate's.", "work_of_separation_J_per_m2": "The energy to part the interface into two relaxed slabs, with the film still strained.", "shortest_distance_across_A": "The shortest distance between an atom of the substrate and one of the film.", "interface_dipole_eV": "How far joining raises the film's levels against the substrate's, from where a common vacuum level puts them."}, "search": ["the learned potential PET-MAD, with D3's dispersion, relaxed 64 placings of 2 pairs of endings, and has a work of separation of 1.33 J/m² for this one", "Dy₂O₃ ends, before relaxing and in one cell of its face, in DyO₃, Dy₃O₂ at 0.4 Å, O at 0.6 Å, Dy₃O₃ at 2.1 Å", "SrAs ends, before relaxing and in one cell of its face, in SrAs₂, Sr at 0.3 Å, Sr₂As₂ at 2.5 Å", "the potential has no spin, and was given Y in place of Dy"], "other_endings": ["in the same DFT with Dy₂O₃ ending in Dy₃O₃, DyO₃ at 0.4 Å, DyO₃ at 1.9 Å, Dy₃O₂ at 2.2 Å, which ranks 0.05 J/m² behind: valence offset +3.37 eV, conduction offset −1.55 eV, dipole +0.72 eV and work of separation 1.23 J/m², with a bare ionisation energy of 5.86 eV for Dy₂O₃ and Sr–O nearest across (its joined cell's furthest atom, of Sr, moved 1.52 Å; less sure, for next to no gap in the joined cell, states deep in a bare slab's gap and a rearranged joined cell)"], "bonding": "shortest distance across 2.33 Å (Sr–O, the film's atom first); contacts within 1.17 times their covalent radii and 0.7 Å of both atoms' shortest: Sr–O 7.0 per nm² at 2.33–3.00 Å, As–Dy 5.7 per nm² at 2.84–3.28 Å, Sr–Dy 0.6 per nm² at 3.31 Å", "structure": {"cell_A": [[6.102, 8.63, 0.0], [-12.205, 8.63, 0.0], [0.0, 0.0, 60.48]], "symbols": "Dy O O O Dy Dy O O O Dy O Dy O O Dy Dy O O Dy O Dy O O O Dy Dy O O O Dy O Dy O O Dy Dy O O Dy O Dy O O O Dy Dy O O O Dy O Dy O O Dy Dy O O Dy O Dy O O O Dy Dy O O O Dy O Dy O O Dy Dy O O Dy O Dy O O O Dy Dy O O O Dy O Dy O O Dy Dy O O Dy O Dy O O O Dy Dy O O O Dy O Dy O O Dy Dy O O Dy O Dy O O O Dy Dy O O O Dy O Dy O O Dy Dy O O Dy O Dy O O O Dy Dy O O O Dy O Dy O O Dy Dy O O Dy O Dy O O O Dy Dy O O O Dy O Dy O O Dy Dy O O Dy O Dy O O O Dy Dy O O O Dy O Dy O O Dy Dy O O Dy O Sr As As Sr Sr Sr As As Sr As As Sr Sr As As Sr Sr Sr As As Sr As As Sr Sr As As Sr Sr Sr As As Sr As As Sr Sr As As Sr Sr Sr As As Sr As As Sr Sr As As Sr Sr Sr As As Sr As As Sr Sr As As Sr Sr Sr As As Sr As As Sr Sr As As Sr Sr Sr As As Sr As As Sr Sr As As Sr Sr Sr As As Sr As As Sr Sr As As Sr Sr Sr As As Sr As As Sr Sr As As Sr Sr Sr As As Sr As As Sr Sr As As Sr Sr Sr As As Sr As As Sr Sr As As Sr Sr Sr As As Sr As As Sr", "substrate_atoms": 200, "positions_from_the_learned_potential_A": [[1.73, 5.12, 7.71], [5.41, 7.99, 7.67], [-7.06, 9.45, 7.66], [-8.28, 13.76, 7.74], [-7.83, 11.55, 7.91], [-1.75, 7.25, 7.92], [-5.72, 11.9, 8.06], [2.04, 3.06, 7.99], [-0.43, 5.51, 7.87], [-4.91, 9.81, 8.08], [-0.76, 8.54, 9.29], [4.39, 6.59, 9.29], [2.03, 6.39, 9.42], [-0.49, 2.27, 9.58], [-1.5, 4.28, 9.54], [-7.66, 8.61, 9.61], [-5.61, 14.95, 9.7], [-8.19, 10.8, 9.93], [-10.52, 10.64, 9.89], [-5.42, 8.72, 9.94], [-1.33, 7.39, 11.31], [-5.62, 11.87, 11.36], [-8.14, 14.23, 11.33], [-0.47, 5.25, 11.44], [1.72, 5.67, 11.54], [-4.4, 9.99, 11.52], [2.05, 3.47, 11.61], [0.83, 7.83, 11.68], [-11.36, 9.42, 11.7], [-7.81, 12.02, 11.76], [3.9, 8.62, 13.07], [-4.77, 13.08, 13.15], [-2.32, 6.71, 13.16], [-8.43, 10.47, 13.3], [4.58, 6.47, 13.39], [1.53, 2.16, 13.39], [-0.73, 2.48, 13.48], [2.32, 6.24, 13.62], [1.72, 8.49, 13.63], [-6.95, 12.95, 13.71], [-4.38, 9.57, 15.02], [2.2, 3.51, 15.09], [-0.85, 5.11, 15.1], [-11.21, 9.49, 15.18], [-1.72, 7.27, 15.26], [-7.82, 11.59, 15.26], [0.47, 7.7, 15.34], [5.11, 7.37, 15.41], [-6.58, 9.72, 15.42], [1.33, 5.53, 15.5], [-6.83, 12.86, 16.81], [1.33, 2.3, 16.89], [-4.05, 10.74, 16.9], [2.58, 6.61, 17.04], [-7.63, 8.63, 17.13], [-1.53, 4.32, 17.13], [-8.68, 10.65, 17.22], [-2.05, 6.52, 17.36], [-7.43, 14.96, 17.37], [0.73, 4.4, 17.45], [-7.43, 11.73, 18.76], [0.47, 7.54, 18.83], [-11.21, 9.89, 18.84], [-6.58, 9.56, 18.92], [-4.38, 9.99, 19.0], [1.72, 5.67, 19.0], [5.11, 7.77, 19.07], [-5.25, 12.15, 19.15], [-8.3, 13.75, 19.16], [-1.72, 7.69, 19.24], [0.85, 4.3, 20.57], [-7.84, 8.77, 20.55], [-8.46, 11.04, 20.62], [-5.39, 14.82, 20.84], [-10.68, 10.79, 20.88], [4.58, 6.47, 20.86], [2.33, 6.81, 20.95], [-3.77, 10.55, 21.1], [-1.32, 4.18, 21.09], [-10.01, 8.64, 21.29], [1.74, 5.3, 22.53], [5.18, 7.78, 22.71], [-6.93, 9.44, 22.41], [-8.16, 13.8, 22.65], [-7.78, 11.6, 22.71], [-1.75, 7.25, 22.81], [-5.62, 12.04, 22.8], [2.1, 3.06, 22.95], [-0.45, 5.4, 22.89], [-4.79, 9.79, 22.97], [-0.88, 8.57, 24.55], [4.35, 6.5, 24.39], [2.04, 6.61, 24.27], [-0.37, 2.12, 24.55], [-1.35, 4.29, 24.55], [-7.69, 8.47, 24.17], [-5.65, 14.84, 24.71], [-8.02, 10.59, 24.7], [-10.25, 10.81, 24.88], [-5.62, 8.7, 24.9], [-1.32, 13.75, 7.71], [-3.74, 7.99, 7.67], [2.09, 9.45, 7.66], [-5.23, 5.13, 7.74], [1.32, 11.55, 7.91], [-4.8, 15.88, 7.92], [-2.67, 3.27, 8.06], [-1.01, 11.7, 7.99], [-3.49, 14.14, 7.87], [4.25, 9.81, 8.08], [-9.91, 8.54, 9.29], [-4.77, 6.59, 9.29], [-7.12, 6.39, 9.42], [-3.54, 10.9, 9.58], [-4.55, 12.91, 9.54], [1.5, 8.61, 9.61], [-2.56, 6.32, 9.7], [0.96, 10.8, 9.93], [-1.37, 10.64, 9.89], [3.73, 8.72, 9.94], [-4.38, 16.02, 11.31], [-2.57, 3.24, 11.36], [-5.09, 5.6, 11.33], [-3.53, 13.88, 11.44], [-7.43, 5.67, 11.54], [-1.35, 1.36, 11.52], [-1.0, 12.1, 11.61], [-8.32, 7.83, 11.68], [-2.2, 9.42, 11.7], [-4.76, 3.39, 11.76], [-5.25, 8.62, 13.07], [-1.72, 4.45, 13.15], [-5.38, 15.34, 13.16], [0.73, 10.47, 13.3], [-4.58, 6.47, 13.39], [-1.53, 10.79, 13.39], [-3.78, 11.11, 13.48], [-6.83, 6.24, 13.62], [-7.43, 8.49, 13.63], [-3.9, 4.32, 13.71], [-1.33, 0.94, 15.02], [-0.85, 12.14, 15.09], [-3.9, 13.74, 15.1], [-2.05, 9.49, 15.18], [-4.77, 15.9, 15.26], [1.33, 11.59, 15.26], [-8.68, 7.7, 15.34], [-4.05, 7.37, 15.41], [2.58, 9.72, 15.42], [-1.72, 14.16, 15.5], [-3.78, 4.23, 16.81], [-1.72, 10.93, 16.89], [-1.0, 2.11, 16.9], [-6.58, 6.61, 17.04], [1.53, 8.63, 17.13], [-4.58, 12.95, 17.13], [0.47, 10.65, 17.22], [-5.11, 15.15, 17.36], [-4.38, 6.33, 17.37], [-2.32, 13.03, 17.45], [-4.38, 3.1, 18.76], [-8.68, 7.54, 18.83], [-2.05, 9.89, 18.84], [2.58, 9.56, 18.92], [-1.33, 1.36, 19.0], [-7.43, 5.67, 19.0], [-4.05, 7.77, 19.07], [-2.2, 3.52, 19.15], [-5.25, 5.12, 19.16], [-10.88, 7.69, 19.24], [-2.21, 12.94, 20.53], [1.34, 8.77, 20.62], [0.77, 11.02, 20.67], [-2.32, 6.16, 20.82], [-1.52, 10.79, 20.81], [-4.58, 6.48, 20.88], [-6.83, 6.8, 20.94], [-0.74, 1.89, 21.14], [-4.38, 12.82, 21.07], [-0.84, 8.65, 21.25], [-7.41, 5.26, 22.47], [-3.93, 7.77, 22.67], [2.23, 9.46, 22.63], [-5.08, 5.17, 22.66], [1.37, 11.65, 22.76], [-4.82, 15.93, 22.87], [-2.49, 3.35, 22.9], [-0.98, 11.69, 22.82], [-3.52, 14.08, 22.9], [-1.65, 1.21, 23.03], [-9.96, 8.56, 24.61], [-4.86, 6.6, 24.47], [-7.05, 6.42, 24.24], [-3.57, 10.89, 24.34], [-4.49, 12.91, 24.48], [1.46, 8.69, 24.47], [-2.58, 6.14, 24.58], [0.82, 10.86, 24.83], [-1.49, 10.71, 24.61], [3.58, 8.54, 25.34], [-0.65, 6.14, 52.82], [3.65, 8.52, 52.72], [-11.05, 8.52, 52.72], [-9.8, 11.23, 52.63], [2.41, 6.88, 50.41], [-0.64, 1.19, 50.47], [-1.9, 4.21, 50.61], [0.62, 4.21, 50.6], [-9.79, 11.48, 48.27], [-2.41, 8.53, 48.13], [1.13, 8.57, 48.13], [-0.64, 5.76, 48.0], [-0.64, 1.44, 45.9], [-2.41, 4.22, 45.76], [1.14, 4.25, 45.77], [2.42, 7.16, 45.63], [-9.8, 11.23, 43.4], [-0.64, 5.52, 43.41], [-1.89, 8.55, 43.4], [0.61, 8.53, 43.4], [2.42, 7.16, 41.18], [-2.41, 4.22, 41.04], [1.13, 4.25, 41.04], [-0.64, 1.44, 40.91], [-0.64, 5.76, 38.81], [3.69, 8.53, 38.68], [-11.07, 8.57, 38.68], [-9.79, 11.48, 38.54], [2.41, 6.91, 36.31], [-0.64, 1.21, 36.32], [-1.89, 4.23, 36.31], [0.61, 4.21, 36.31], [-9.79, 11.48, 34.09], [-2.41, 8.53, 33.95], [1.13, 8.57, 33.95], [-0.64, 5.76, 33.82], [-0.64, 1.44, 31.73], [-2.41, 4.22, 31.59], [1.14, 4.25, 31.59], [2.42, 7.16, 31.45], [-9.8, 11.28, 29.14], [-0.72, 5.41, 29.31], [-1.77, 8.41, 29.42], [0.6, 8.74, 28.84], [2.46, 7.05, 27.15], [-2.55, 3.94, 27.21], [0.99, 4.26, 26.89], [-1.12, 1.34, 26.73], [-6.75, 6.14, 52.82], [-2.45, 8.52, 52.72], [1.16, 8.52, 52.72], [2.4, 11.23, 52.63], [-3.7, 6.88, 50.41], [-0.64, 9.82, 50.47], [-1.9, 12.84, 50.61], [-5.49, 4.21, 50.6], [-3.69, 2.85, 48.27], [-8.51, 8.53, 48.13], [-4.97, 8.57, 48.13], [-6.74, 5.76, 48.0], [-0.64, 10.07, 45.9], [-2.41, 12.85, 45.76], [-4.97, 4.25, 45.77], [-3.68, 7.16, 45.63], [2.41, 11.23, 43.4], [-6.74, 5.52, 43.41], [-8.0, 8.55, 43.4], [-5.49, 8.53, 43.4], [-3.69, 7.16, 41.18], [-2.41, 12.85, 41.04], [-4.97, 4.25, 41.04], [-0.64, 10.07, 40.91], [-6.74, 5.76, 38.81], [-2.41, 8.53, 38.68], [1.14, 8.57, 38.68], [-3.68, 2.85, 38.54], [-3.7, 6.91, 36.31], [-0.64, 9.84, 36.32], [-1.89, 12.86, 36.31], [-5.49, 4.21, 36.31], [-3.69, 2.85, 34.09], [-8.51, 8.53, 33.95], [-4.97, 8.57, 33.95], [-6.74, 5.76, 33.82], [-0.64, 10.07, 31.73], [-2.41, 12.85, 31.59], [-4.97, 4.25, 31.59], [-3.68, 7.16, 31.45], [2.57, 11.01, 29.63], [-6.83, 5.75, 29.23], [-8.07, 8.64, 29.02], [-5.58, 8.61, 29.24], [-1.87, 7.37, 26.5], [-2.23, 12.83, 26.82], [-4.27, 5.74, 27.52], [0.61, 11.62, 27.01], [-6.75, 14.77, 52.82], [-8.55, 8.52, 52.72], [-4.94, 8.52, 52.72], [-3.7, 11.23, 52.63], [-3.7, 15.51, 50.41], [-6.75, 9.82, 50.47], [-8.0, 12.84, 50.61], [-5.49, 12.84, 50.6], [-3.69, 11.48, 48.27], [3.69, 8.53, 48.13], [-11.07, 8.57, 48.13], [-6.74, 14.39, 48.0], [-6.74, 10.07, 45.9], [-8.51, 12.85, 45.76], [-4.97, 12.88, 45.77], [-9.79, 7.16, 45.63], [-3.7, 11.23, 43.4], [-6.74, 14.16, 43.41], [4.21, 8.55, 43.4], [-11.6, 8.53, 43.4], [-9.79, 7.16, 41.18], [-8.51, 12.85, 41.04], [-4.97, 12.88, 41.04], [-6.74, 10.07, 40.91], [-6.74, 14.39, 38.81], [-8.51, 8.53, 38.68], [-4.97, 8.57, 38.68], [-3.68, 11.48, 38.54], [-3.7, 15.54, 36.31], [-6.74, 9.84, 36.32], [-8.0, 12.86, 36.31], [-5.49, 12.84, 36.31], [-3.69, 11.48, 34.09], [3.69, 8.53, 33.95], [-11.07, 8.57, 33.95], [-6.74, 14.39, 33.82], [-6.74, 10.07, 31.73], [-8.51, 12.85, 31.59], [-4.97, 12.88, 31.59], [-9.79, 7.16, 31.45], [-3.51, 11.0, 29.35], [-6.7, 14.08, 29.24], [4.26, 8.4, 29.37], [-11.58, 8.54, 29.07], [-4.08, 15.71, 26.59], [-8.58, 12.99, 26.77], [-4.68, 12.75, 27.33], [-6.43, 10.28, 26.67]], "relaxed_positions_A": [[1.73, 5.12, 7.71], [5.41, 7.99, 7.67], [-7.06, 9.45, 7.66], [-8.28, 13.76, 7.74], [-7.83, 11.55, 7.91], [-1.75, 7.25, 7.92], [-5.72, 11.9, 8.06], [2.04, 3.06, 7.99], [-0.43, 5.51, 7.87], [-4.91, 9.81, 8.08], [-0.76, 8.54, 9.29], [4.39, 6.59, 9.29], [2.03, 6.39, 9.42], [-0.49, 2.27, 9.58], [-1.5, 4.28, 9.54], [-7.66, 8.61, 9.61], [-5.61, 14.95, 9.7], [-8.19, 10.8, 9.93], [-10.52, 10.64, 9.89], [-5.42, 8.72, 9.94], [-1.33, 7.39, 11.31], [-5.62, 11.87, 11.36], [-8.14, 14.23, 11.33], [-0.47, 5.25, 11.44], [1.72, 5.67, 11.54], [-4.4, 9.99, 11.52], [2.05, 3.47, 11.61], [0.83, 7.83, 11.68], [-11.36, 9.42, 11.7], [-7.81, 12.02, 11.76], [3.9, 8.62, 13.07], [-4.77, 13.08, 13.15], [-2.32, 6.71, 13.16], [-8.43, 10.47, 13.3], [4.58, 6.47, 13.39], [1.53, 2.16, 13.39], [-0.73, 2.48, 13.48], [2.32, 6.24, 13.62], [1.72, 8.49, 13.63], [-6.95, 12.95, 13.71], [-4.38, 9.57, 15.02], [2.2, 3.51, 15.09], [-0.85, 5.11, 15.1], [-11.21, 9.49, 15.18], [-1.72, 7.27, 15.26], [-7.82, 11.59, 15.26], [0.47, 7.7, 15.34], [5.11, 7.37, 15.41], [-6.58, 9.72, 15.42], [1.33, 5.53, 15.5], [-6.83, 12.86, 16.81], [1.33, 2.3, 16.89], [-4.05, 10.74, 16.9], [2.58, 6.61, 17.04], [-7.63, 8.63, 17.13], [-1.53, 4.32, 17.13], [-8.68, 10.65, 17.22], [-2.05, 6.52, 17.36], [-7.43, 14.96, 17.37], [0.73, 4.4, 17.45], [-7.43, 11.73, 18.76], [0.47, 7.54, 18.83], [-11.21, 9.89, 18.84], [-6.58, 9.56, 18.92], [-4.38, 9.99, 19.0], [1.72, 5.67, 19.0], [5.11, 7.77, 19.07], [-5.25, 12.15, 19.15], [-8.3, 13.75, 19.16], [-1.72, 7.69, 19.24], [0.85, 4.3, 20.55], [-7.86, 8.77, 20.55], [-8.46, 11.03, 20.6], [-5.38, 14.82, 20.81], [-10.68, 10.79, 20.89], [4.58, 6.48, 20.87], [2.33, 6.8, 20.94], [-3.77, 10.55, 21.07], [-1.32, 4.17, 21.1], [-10.01, 8.64, 21.26], [1.75, 5.3, 22.52], [5.19, 7.78, 22.67], [-6.93, 9.44, 22.39], [-8.15, 13.8, 22.62], [-7.78, 11.59, 22.7], [-1.74, 7.24, 22.8], [-5.61, 12.03, 22.77], [2.11, 3.06, 22.93], [-0.44, 5.4, 22.85], [-4.79, 9.79, 22.96], [-0.86, 8.56, 24.48], [4.36, 6.52, 24.37], [2.06, 6.62, 24.22], [-0.34, 2.14, 24.51], [-1.34, 4.29, 24.52], [-7.69, 8.48, 24.16], [-5.65, 14.84, 24.66], [-8.01, 10.6, 24.67], [-10.23, 10.83, 24.88], [-5.61, 8.71, 24.86], [-1.32, 13.75, 7.71], [-3.74, 7.99, 7.67], [2.09, 9.45, 7.66], [-5.23, 5.13, 7.74], [1.32, 11.55, 7.91], [-4.8, 15.88, 7.92], [-2.67, 3.27, 8.06], [-1.01, 11.7, 7.99], [-3.49, 14.14, 7.87], [4.25, 9.81, 8.08], [-9.91, 8.54, 9.29], [-4.77, 6.59, 9.29], [-7.12, 6.39, 9.42], [-3.54, 10.9, 9.58], [-4.55, 12.91, 9.54], [1.5, 8.61, 9.61], [-2.56, 6.32, 9.7], [0.96, 10.8, 9.93], [-1.37, 10.64, 9.89], [3.73, 8.72, 9.94], [-4.38, 16.02, 11.31], [-2.57, 3.24, 11.36], [-5.09, 5.6, 11.33], [-3.53, 13.88, 11.44], [-7.43, 5.67, 11.54], [-1.35, 1.36, 11.52], [-1.0, 12.1, 11.61], [-8.32, 7.83, 11.68], [-2.2, 9.42, 11.7], [-4.76, 3.39, 11.76], [-5.25, 8.62, 13.07], [-1.72, 4.45, 13.15], [-5.38, 15.34, 13.16], [0.73, 10.47, 13.3], [-4.58, 6.47, 13.39], [-1.53, 10.79, 13.39], [-3.78, 11.11, 13.48], [-6.83, 6.24, 13.62], [-7.43, 8.49, 13.63], [-3.9, 4.32, 13.71], [-1.33, 0.94, 15.02], [-0.85, 12.14, 15.09], [-3.9, 13.74, 15.1], [-2.05, 9.49, 15.18], [-4.77, 15.9, 15.26], [1.33, 11.59, 15.26], [-8.68, 7.7, 15.34], [-4.05, 7.37, 15.41], [2.58, 9.72, 15.42], [-1.72, 14.16, 15.5], [-3.78, 4.23, 16.81], [-1.72, 10.93, 16.89], [-1.0, 2.11, 16.9], [-6.58, 6.61, 17.04], [1.53, 8.63, 17.13], [-4.58, 12.95, 17.13], [0.47, 10.65, 17.22], [-5.11, 15.15, 17.36], [-4.38, 6.33, 17.37], [-2.32, 13.03, 17.45], [-4.38, 3.1, 18.76], [-8.68, 7.54, 18.83], [-2.05, 9.89, 18.84], [2.58, 9.56, 18.92], [-1.33, 1.36, 19.0], [-7.43, 5.67, 19.0], [-4.05, 7.77, 19.07], [-2.2, 3.52, 19.15], [-5.25, 5.12, 19.16], [-10.88, 7.69, 19.24], [-2.21, 12.93, 20.51], [1.33, 8.77, 20.62], [0.76, 11.03, 20.65], [-2.32, 6.16, 20.79], [-1.52, 10.79, 20.82], [-4.58, 6.48, 20.89], [-6.83, 6.8, 20.93], [-0.74, 1.89, 21.13], [-4.37, 12.83, 21.08], [-0.84, 8.64, 21.22], [-7.4, 5.25, 22.47], [-3.92, 7.78, 22.65], [2.22, 9.46, 22.6], [-5.08, 5.17, 22.64], [1.36, 11.65, 22.75], [-4.82, 15.93, 22.87], [-2.48, 3.35, 22.88], [-0.98, 11.68, 22.8], [-3.51, 14.1, 22.87], [-1.66, 1.2, 23.05], [-9.96, 8.58, 24.55], [-4.84, 6.63, 24.46], [-7.03, 6.43, 24.21], [-3.55, 10.9, 24.29], [-4.49, 12.92, 24.45], [1.48, 8.7, 24.44], [-2.57, 6.13, 24.55], [0.82, 10.87, 24.78], [-1.49, 10.68, 24.6], [3.63, 8.58, 25.22], [-0.66, 6.16, 52.81], [3.63, 8.54, 52.71], [-11.06, 8.54, 52.72], [-9.82, 11.25, 52.62], [2.39, 6.9, 50.4], [-0.66, 1.21, 50.47], [-1.92, 4.23, 50.6], [0.6, 4.23, 50.6], [-9.81, 11.5, 48.27], [-2.43, 8.55, 48.13], [1.12, 8.59, 48.12], [-0.65, 5.78, 47.99], [-0.66, 1.46, 45.9], [-2.43, 4.24, 45.76], [1.12, 4.27, 45.76], [2.4, 7.18, 45.62], [-9.82, 11.25, 43.4], [-0.66, 5.55, 43.4], [-1.91, 8.57, 43.4], [0.59, 8.55, 43.4], [2.4, 7.18, 41.18], [-2.43, 4.24, 41.04], [1.12, 4.27, 41.04], [-0.65, 1.46, 40.9], [-0.66, 5.78, 38.81], [3.68, 8.55, 38.67], [-11.09, 8.59, 38.67], [-9.81, 11.5, 38.53], [2.39, 6.93, 36.31], [-0.66, 1.23, 36.31], [-1.91, 4.25, 36.31], [0.59, 4.23, 36.31], [-9.81, 11.5, 34.09], [-2.43, 8.55, 33.95], [1.12, 8.59, 33.95], [-0.65, 5.78, 33.82], [-0.66, 1.46, 31.72], [-2.43, 4.24, 31.58], [1.12, 4.27, 31.59], [2.4, 7.18, 31.44], [-9.82, 11.32, 29.13], [-0.75, 5.44, 29.3], [-1.81, 8.44, 29.36], [0.58, 8.77, 28.82], [2.46, 7.07, 27.16], [-2.53, 3.93, 27.16], [0.98, 4.31, 26.82], [-1.1, 1.34, 26.71], [-6.77, 6.16, 52.81], [-2.47, 8.54, 52.71], [1.14, 8.54, 52.72], [2.39, 11.25, 52.62], [-3.71, 6.9, 50.4], [-0.66, 9.84, 50.47], [-1.92, 12.86, 50.6], [-5.5, 4.23, 50.6], [-3.7, 2.87, 48.27], [-8.53, 8.55, 48.13], [-4.99, 8.59, 48.12], [-6.76, 5.78, 47.99], [-0.66, 10.09, 45.9], [-2.43, 12.87, 45.76], [-4.99, 4.27, 45.76], [-3.7, 7.18, 45.62], [2.39, 11.25, 43.4], [-6.76, 5.55, 43.4], [-8.01, 8.57, 43.4], [-5.51, 8.55, 43.4], [-3.7, 7.18, 41.18], [-2.43, 12.87, 41.04], [-4.99, 4.27, 41.04], [-0.65, 10.09, 40.9], [-6.76, 5.78, 38.81], [-2.43, 8.55, 38.67], [1.12, 8.59, 38.67], [-3.7, 2.87, 38.53], [-3.72, 6.93, 36.31], [-0.66, 9.86, 36.31], [-1.91, 12.88, 36.31], [-5.51, 4.23, 36.31], [-3.7, 2.87, 34.09], [-8.53, 8.55, 33.95], [-4.99, 8.59, 33.95], [-6.76, 5.78, 33.82], [-0.66, 10.09, 31.72], [-2.43, 12.87, 31.58], [-4.99, 4.27, 31.59], [-3.7, 7.18, 31.44], [2.56, 11.05, 29.59], [-6.82, 5.8, 29.2], [-8.12, 8.66, 29.02], [-5.59, 8.65, 29.23], [-1.79, 7.34, 26.48], [-2.27, 12.85, 26.74], [-4.22, 5.75, 27.5], [0.62, 11.67, 26.96], [-6.77, 14.79, 52.81], [-8.57, 8.54, 52.71], [-4.96, 8.54, 52.72], [-3.72, 11.25, 52.62], [-3.71, 15.53, 50.4], [-6.76, 9.84, 50.47], [-8.02, 12.86, 50.6], [-5.5, 12.86, 50.6], [-3.7, 11.5, 48.27], [3.67, 8.55, 48.13], [-11.09, 8.59, 48.12], [-6.76, 14.41, 47.99], [-6.76, 10.09, 45.9], [-8.53, 12.87, 45.76], [-4.99, 12.9, 45.76], [-9.81, 7.18, 45.62], [-3.72, 11.25, 43.4], [-6.76, 14.18, 43.4], [4.19, 8.57, 43.4], [-11.62, 8.55, 43.4], [-9.81, 7.18, 41.18], [-8.53, 12.87, 41.04], [-4.99, 12.9, 41.04], [-6.76, 10.09, 40.9], [-6.76, 14.41, 38.81], [-8.53, 8.55, 38.67], [-4.99, 8.59, 38.67], [-3.7, 11.5, 38.53], [-3.72, 15.56, 36.31], [-6.76, 9.86, 36.31], [-8.01, 12.88, 36.31], [-5.51, 12.86, 36.31], [-3.7, 11.5, 34.09], [3.67, 8.55, 33.95], [-11.09, 8.59, 33.95], [-6.76, 14.41, 33.82], [-6.76, 10.09, 31.72], [-8.53, 12.87, 31.58], [-4.99, 12.9, 31.59], [-9.81, 7.18, 31.44], [-3.55, 11.06, 29.33], [-6.71, 14.11, 29.24], [4.21, 8.42, 29.34], [-11.61, 8.55, 29.07], [-4.08, 15.73, 26.59], [-8.6, 13.01, 26.7], [-4.74, 12.78, 27.28], [-6.43, 10.27, 26.66]], "largest_force_eV_per_A": 0.01}, "notes_on_the_results": {"warnings": ["Alone, the slab of SrAs has states deep in its gap, as a face that isn't fully reconstructed does. Its bare levels, the dipole and the work may therefore be far from a real surface's, and so may the line-up where the crystals hardly bond.", "The joined cell has next to no gap in r²SCAN, so the offsets depend on how the states there are filled.", "The joined cell has rearranged, moving an atom of Sr in SrAs by 2.0 Å, and another search could end elsewhere."]}, "run_times": ["structure search with the learned potential PET-MAD and D3 (344 atoms): 1,329 s on 16 vCPUs (AMD EPYC).", "r²SCAN+rVV10 potentials and edges of a bulk crystal in our DFT code, 2 runs (12 to 40 atoms): 8 to 9 s each on 16 vCPUs (AMD EPYC).", "HSE06 band edges of a bulk crystal in our DFT code (40 atoms): 116 s on 60 vCPUs (AMD EPYC).", "HSE06 band edges of a bulk crystal in our DFT code (12 atoms): 22 s on 16 vCPUs (AMD EPYC).", "r²SCAN+rVV10 relaxation of a slab in our DFT code, 2 runs (344 atoms): 3,083 to 3,392 s each on 60 vCPUs (Intel Xeon).", "r²SCAN+rVV10 single point of a slab in our DFT code, 2 runs (344 atoms): 448 to 677 s each on 60 vCPUs (Intel Xeon).", "r²SCAN+rVV10 relaxation of a slab in our DFT code, 3 runs (144 to 200 atoms): 209 to 520 s each on 16 vCPUs (AMD EPYC, Intel Xeon).", "r²SCAN+rVV10 single point of a slab in our DFT code, 3 runs (144 to 200 atoms): 162 to 227 s each on 16 vCPUs (Intel Xeon)."]}